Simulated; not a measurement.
{"series": "Adsorption of compounds of Al on α-cristobalite SiO₂(101) with 4.9 F per nm², beyond DFT", "what_changes": "the ligands", "about": "These values are gathered from the members' own records, and the series may have further members that aren't given here. A pair of members is compared in the methods that have both. The methods disagree on it if two put it in opposite orders, each by more than any stated margin, and it's otherwise too close to tell if one is within that margin. Signs are counted likewise. A percentage is null where the mean size is within the margin. Agreement between methods doesn't show that they're right.", "quantities": [{"quantity": "adsorption energy, in eV", "methods_and_checks": ["Plane-wave PAW DFT, with one adsorbate in a periodic slab's cell. A learned potential proposed the poses, r²SCAN+rVV10 relaxed the best, and the other functionals took its lowest structure, which they relaxed again on metals and left as it was elsewhere, so another form may be lower in them. Each value is for the lowest structure found in which the adsorbate stays whole, counted from the clean slab and the free adsorbate, and is negative for binding. A member that reacted in every start, or in effect in its lowest structure, is missing. Reactions weren't searched for and no barrier was calculated, so a member with no remark on a lower product may be only metastable too. Members can also differ in their cell, as each one's coverage shows, and unlike surfaces in their slab's thickness and in how fully they're ended. The methods beyond DFT are single points on r²SCAN+rVV10's structures. The RPA takes the whole slab and PBEsol's orbitals, and rSE adds renormalised single excitations. A CCSD(T)-corrected value is RPA+rSE's on the slab, or failing that r²SCAN+rVV10's, plus CCSD(T)'s difference from it on a capped cluster."], "members": [{"member": "AlCl3", "note": "0.6 per nm²; Al bonded to the surface's F at 1.98 Å; counted from the monomer, though its vapour can be largely dimers; in r²SCAN+rVV10 its class is unchecked against measurements; in CCSD(T) its class is unchecked against measurements", "CCSD(T)-corrected": -0.64, "RPA+rSE": -0.64, "RPA": -0.54, "r²SCAN+rVV10": -0.73, "rev-vdW-DF2": -0.55, "RPBE-D3": -0.49, "HSE06-D3": -0.75, "ωB97M-V": -0.73}, {"member": "AlMe2Cl", "note": "0.6 per nm²; Al bonded to the surface's F at 2.12 Å; counted from the monomer, though its vapour can be largely dimers; in r²SCAN+rVV10 its class is unchecked against measurements; in CCSD(T) its class is unchecked against measurements", "CCSD(T)-corrected": -0.54, "RPA+rSE": -0.56, "RPA": -0.44, "r²SCAN+rVV10": -0.64, "rev-vdW-DF2": -0.49, "RPBE-D3": -0.44, "HSE06-D3": -0.65, "ωB97M-V": -0.64}, {"member": "AlMe3", "note": "0.6 per nm²; Al partly bonded to the surface's F at 2.23 Å; counted from the monomer, though its vapour can be largely dimers; in r²SCAN+rVV10 its class is unchecked against measurements; in CCSD(T) its class is unchecked against measurements", "CCSD(T)-corrected": -0.43, "RPA+rSE": -0.46, "RPA": -0.34, "r²SCAN+rVV10": -0.53, "rev-vdW-DF2": -0.41, "RPBE-D3": -0.38, "HSE06-D3": -0.53, "ωB97M-V": -0.53}], "agreement": {"margin": 0.05, "all methods": {"on_each_member's_sign": {"agree": 3, "disagree": 0}, "on_each_pair's_order": {"agree": 2, "disagree": 0, "too_close_to_tell": 1}}, "RPA+rSE against CCSD(T)-corrected": {"on_each_member's_sign": {"agree": 3, "disagree": 0}, "on_each_pair's_order": {"agree": 3, "disagree": 0}, "mean_difference": -0.0167, "mean_absolute_difference_as_percent_of_the_mean_size": 3.1, "mean_absolute_difference_in_changes_between_members_as_percent_of_their_mean_size": 14.3}, "RPA against CCSD(T)-corrected": {"on_each_member's_sign": {"agree": 3, "disagree": 0}, "on_each_pair's_order": {"agree": 3, "disagree": 0}, "mean_difference": 0.0967, "mean_absolute_difference_as_percent_of_the_mean_size": 18.0, "mean_absolute_difference_in_changes_between_members_as_percent_of_their_mean_size": 4.8}, "r²SCAN+rVV10 against CCSD(T)-corrected": {"on_each_member's_sign": {"agree": 3, "disagree": 0}, "on_each_pair's_order": {"agree": 3, "disagree": 0}, "mean_difference": -0.0967, "mean_absolute_difference_as_percent_of_the_mean_size": 18.0, "mean_absolute_difference_in_changes_between_members_as_percent_of_their_mean_size": 4.8}, "rev-vdW-DF2 against CCSD(T)-corrected": {"on_each_member's_sign": {"agree": 3, "disagree": 0}, "on_each_pair's_order": {"agree": 3, "disagree": 0}, "mean_difference": 0.0533, "mean_absolute_difference_as_percent_of_the_mean_size": 9.9, "mean_absolute_difference_in_changes_between_members_as_percent_of_their_mean_size": 33.3}, "RPBE-D3 against CCSD(T)-corrected": {"on_each_member's_sign": {"agree": 3, "disagree": 0}, "on_each_pair's_order": {"agree": 2, "disagree": 0, "too_close_to_tell": 1}, "mean_difference": 0.1, "mean_absolute_difference_as_percent_of_the_mean_size": 18.6, "mean_absolute_difference_in_changes_between_members_as_percent_of_their_mean_size": 47.6}, "HSE06-D3 against CCSD(T)-corrected": {"on_each_member's_sign": {"agree": 3, "disagree": 0}, "on_each_pair's_order": {"agree": 3, "disagree": 0}, "mean_difference": -0.107, "mean_absolute_difference_as_percent_of_the_mean_size": 19.9, "mean_absolute_difference_in_changes_between_members_as_percent_of_their_mean_size": 4.8}, "ωB97M-V against CCSD(T)-corrected": {"on_each_member's_sign": {"agree": 3, "disagree": 0}, "on_each_pair's_order": {"agree": 3, "disagree": 0}, "mean_difference": -0.0967, "mean_absolute_difference_as_percent_of_the_mean_size": 18.0, "mean_absolute_difference_in_changes_between_members_as_percent_of_their_mean_size": 4.8}}}]}